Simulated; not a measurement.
{"formula": "Nb12MoO33", "space_group": "P1", "property": "Raman spectrum", "method": {"name": "harmonic modes at Γ, from force constants, Born charges and Raman tensors by perturbation theory in r²SCAN, with Placzek's formula for a powder's areas at 532 nm and 300 K, off resonance", "program": "The DFT code, with our own scripts for the modes, their symmetries and their areas", "known_error": "In our tests on 40 insulators, half of 110 measured Raman lines were met within 1.4%, and nine in ten within 7%; the line of largest area was the one that is measured strongest in 8 of 10 crystals (whose spectra we took from memory), and no efficiency was set against a measured one."}, "notes": ["Strongest means of largest area. Widths aren't calculated, and a narrow line may stand taller.", "Only a few kinds of bond are examined in naming a mode's motion, so it may also stretch others.", "Polar modes are given at their transverse frequencies, with only the Raman area that is scattered within about 15 cm⁻¹ of those. Their longitudinal and oblique waves scatter at other frequencies, and are left out of the lines, the total and the shares.", "Stability away from Γ wasn't calculated.", "The remaining notes are on the crystal's structure and ground state.", "The gap in r²SCAN is typically 20 to 30% too narrow, by our tests."], "caution": "Some of these results are doubtful; see the notes after them.", "structure": {"cell": {"a": 3.822, "b": 11.373, "c": 15.068, "alpha": 83.55, "beta": 82.77, "gamma": 80.34}, "sites": [["Nb", "1a", 0, 0, 0], ["Nb", "1a", 0.0145, 0.2375, 0.6678], ["Nb", "1a", 0.0901, 0.4723, 0.3324], ["Nb", "1a", 0.1669, 0.9077, 0.7603], ["Nb", "1a", 0.2147, 0.1429, 0.4242], ["Nb", "1a", 0.3398, 0.8138, 0.5188], ["Nb", "1a", 0.6001, 0.7538, 0.0548], ["Nb", "1a", 0.7091, 0.4247, 0.1494], ["Nb", "1a", 0.7624, 0.66, 0.8134], ["Nb", "1a", 0.8244, 0.0953, 0.2413], ["Nb", "1a", 0.9137, 0.3302, 0.9059], ["Nb", "1a", 0.9329, 0.5676, 0.5737], ["Mo", "1a", 0.2133, 0.7838, 0.2868], ["O", "1a", 0.0124, 0.5293, 0.4425], ["O", "1a", 0.0357, 0.6541, 0.2727], ["O", "1a", 0.0713, 0.8041, 0.0556], ["O", "1a", 0.0872, 0.9426, 0.883], ["O", "1a", 0.1118, 0.063, 0.7119], ["O", "1a", 0.1369, 0.1846, 0.5365], ["O", "1a", 0.1607, 0.3093, 0.3679], ["O", "1a", 0.186, 0.4379, 0.1839], ["O", "1a", 0.2427, 0.7079, 0.8065], ["O", "1a", 0.2588, 0.8481, 0.6356], ["O", "1a", 0.2863, 0.9663, 0.4627], ["O", "1a", 0.3126, 0.0914, 0.2777], ["O", "1a", 0.3799, 0.3329, 0.918], ["O", "1a", 0.417, 0.6125, 0.5575], ["O", "1a", 0.4318, 0.7525, 0.3849], ["O", "1a", 0.4981, 0.8151, 0.1888], ["O", "1a", 0.5147, 0.9551, 0.0162], ["O", "1a", 0.5484, 0.2347, 0.6557], ["O", "1a", 0.6109, 0.4762, 0.2959], ["O", "1a", 0.6429, 0.6013, 0.1109], ["O", "1a", 0.6713, 0.7195, 0.938], ["O", "1a", 0.6868, 0.8597, 0.7672], ["O", "1a", 0.7386, 0.1297, 0.3897], ["O", "1a", 0.7663, 0.2583, 0.2058], ["O", "1a", 0.7888, 0.383, 0.0371], ["O", "1a", 0.8172, 0.5047, 0.8618], ["O", "1a", 0.8427, 0.625, 0.6906], ["O", "1a", 0.8617, 0.7635, 0.518], ["O", "1a", 0.8921, 0.9135, 0.3009], ["O", "1a", 0.9134, 0.0383, 0.1312], ["O", "1a", 0.9413, 0.1583, 0.9605], ["O", "1a", 0.9638, 0.2838, 0.7869], ["O", "1a", 0.9897, 0.4093, 0.6131]], "relaxed_in": "r²SCAN", "starting_structure": "a guess, made by putting other elements into another crystal's structure, and relaxing or resizing it with learned potentials"}, "values": {"lines_allowed_by_symmetry": 135, "strongest_line_cm-1": 575, "strongest_line_percent_of_area": 15, "strongest_line_efficiency_1e-9_per_cm_per_sr": 830, "total_efficiency_1e-9_per_cm_per_sr": 5700, "lines": [{"frequency_cm-1": 51, "symmetry": "A", "area_percent_of_strongest": "<1", "kinetic_energy_and_motion": "Nb 67%, O 28%"}, {"frequency_cm-1": 60, "symmetry": "A", "area_percent_of_strongest": 15, "kinetic_energy_and_motion": "Nb 82%, O 18%"}, {"frequency_cm-1": 61, "symmetry": "A", "area_percent_of_strongest": 12, "kinetic_energy_and_motion": "Nb 92%"}, {"frequency_cm-1": 66, "symmetry": "A", "area_percent_of_strongest": 1, "kinetic_energy_and_motion": "Nb 82%, O 17%"}, {"frequency_cm-1": 67, "symmetry": "A", "area_percent_of_strongest": 3, "kinetic_energy_and_motion": "Nb 83%, O 16%"}, {"frequency_cm-1": 75, "symmetry": "A", "area_percent_of_strongest": "<1", "kinetic_energy_and_motion": "Nb 90%"}, {"frequency_cm-1": 79, "symmetry": "A", "area_percent_of_strongest": "<1", "kinetic_energy_and_motion": "Nb 66%, O 26%"}, {"frequency_cm-1": 83, "symmetry": "A", "area_percent_of_strongest": "<1", "kinetic_energy_and_motion": "Nb 78%, O 18%"}, {"frequency_cm-1": 85, "symmetry": "A", "area_percent_of_strongest": 13, "kinetic_energy_and_motion": "Nb 78%, O 22%"}, {"frequency_cm-1": 87, "symmetry": "A", "area_percent_of_strongest": 24, "kinetic_energy_and_motion": "Nb 83%, O 16%"}, {"frequency_cm-1": 95, "symmetry": "A", "area_percent_of_strongest": "<1", "kinetic_energy_and_motion": "O 93%"}, {"frequency_cm-1": 101, "symmetry": "A", "area_percent_of_strongest": "<1", "kinetic_energy_and_motion": "Mo 51%, O 25%, Nb 25%"}, {"frequency_cm-1": 111, "symmetry": "A", "area_percent_of_strongest": 31, "kinetic_energy_and_motion": "Nb 93%"}, {"frequency_cm-1": 115, "symmetry": "A", "area_percent_of_strongest": 3, "kinetic_energy_and_motion": "Nb 79%, O 21%"}, {"frequency_cm-1": 117, "symmetry": "A", "area_percent_of_strongest": 4, "kinetic_energy_and_motion": "Nb 76%, O 20%"}, {"frequency_cm-1": 118, "symmetry": "A", "area_percent_of_strongest": 28, "kinetic_energy_and_motion": "Nb 85%"}, {"frequency_cm-1": 120, "symmetry": "A", "area_percent_of_strongest": 28, "kinetic_energy_and_motion": "Nb 67%, O 21%"}, {"frequency_cm-1": 123, "symmetry": "A", "area_percent_of_strongest": 8, "kinetic_energy_and_motion": "Nb 81%, O 18%"}, {"frequency_cm-1": 124, "symmetry": "A", "area_percent_of_strongest": 8, "kinetic_energy_and_motion": "Nb 65%, O 28%"}, {"frequency_cm-1": 128, "symmetry": "A", "area_percent_of_strongest": 2, "kinetic_energy_and_motion": "O 64%, Nb 36%"}, {"frequency_cm-1": 132, "symmetry": "A", "area_percent_of_strongest": 1, "kinetic_energy_and_motion": "O 46%, Nb 41%"}, {"frequency_cm-1": 138, "symmetry": "A", "area_percent_of_strongest": "<1", "kinetic_energy_and_motion": "O 71%, Nb 29%"}, {"frequency_cm-1": 141, "symmetry": "A", "area_percent_of_strongest": 1, "kinetic_energy_and_motion": "O 45%, Nb 30%, Mo 25%"}, {"frequency_cm-1": 156, "symmetry": "A", "area_percent_of_strongest": "<1", "kinetic_energy_and_motion": "O 88%"}, {"frequency_cm-1": 157, "symmetry": "A", "area_percent_of_strongest": 2, "kinetic_energy_and_motion": "Nb 52%, O 48%"}, {"frequency_cm-1": 159, "symmetry": "A", "area_percent_of_strongest": "<1", "kinetic_energy_and_motion": "O 58%, Nb 25%, Mo 17%"}, {"frequency_cm-1": 163, "symmetry": "A", "area_percent_of_strongest": 2, "kinetic_energy_and_motion": "O 57%, Nb 43%"}, {"frequency_cm-1": 166, "symmetry": "A", "area_percent_of_strongest": 2, "kinetic_energy_and_motion": "O 69%, Nb 28%"}, {"frequency_cm-1": 168, "symmetry": "A", "area_percent_of_strongest": 5, "kinetic_energy_and_motion": "O 86%"}, {"frequency_cm-1": 182, "symmetry": "A", "area_percent_of_strongest": "<1", "kinetic_energy_and_motion": "O 50%, Nb 49%"}, {"frequency_cm-1": 188, "symmetry": "A", "area_percent_of_strongest": 2, "kinetic_energy_and_motion": "O 72%, Nb 26%"}, {"frequency_cm-1": 192, "symmetry": "A", "area_percent_of_strongest": 4, "kinetic_energy_and_motion": "O 89%"}, {"frequency_cm-1": 192, "symmetry": "A", "area_percent_of_strongest": 4, "kinetic_energy_and_motion": "O 64%, Nb 36%"}, {"frequency_cm-1": 194, "symmetry": "A", "area_percent_of_strongest": 1, "kinetic_energy_and_motion": "O 67%, Nb 32%"}, {"frequency_cm-1": 198, "symmetry": "A", "area_percent_of_strongest": "<1", "kinetic_energy_and_motion": "O 72%, Nb 27%"}, {"frequency_cm-1": 198, "symmetry": "A", "area_percent_of_strongest": 1, "kinetic_energy_and_motion": "O 85%"}, {"frequency_cm-1": 201, "symmetry": "A", "area_percent_of_strongest": 3, "kinetic_energy_and_motion": "O 70%, Nb 30%"}, {"frequency_cm-1": 213, "symmetry": "A", "area_percent_of_strongest": 8, "kinetic_energy_and_motion": "O 72%, Nb 24%"}, {"frequency_cm-1": 215, "symmetry": "A", "area_percent_of_strongest": 8, "kinetic_energy_and_motion": "O 76%, Nb 23%"}, {"frequency_cm-1": 216, "symmetry": "A", "area_percent_of_strongest": 2, "kinetic_energy_and_motion": "O 81%, Nb 17%"}, {"frequency_cm-1": 218, "symmetry": "A", "area_percent_of_strongest": 12, "kinetic_energy_and_motion": "O 71%, Nb 28%"}, {"frequency_cm-1": 222, "symmetry": "A", "area_percent_of_strongest": 12, "kinetic_energy_and_motion": "O 72%, Nb 26%"}, {"frequency_cm-1": 224, "symmetry": "A", "area_percent_of_strongest": 16, "kinetic_energy_and_motion": "O 74%, Nb 24%"}, {"frequency_cm-1": 229, "symmetry": "A", "area_percent_of_strongest": 2, "kinetic_energy_and_motion": "O 91%"}, {"frequency_cm-1": 232, "symmetry": "A", "area_percent_of_strongest": 2, "kinetic_energy_and_motion": "O 82%, Nb 17%"}, {"frequency_cm-1": 233, "symmetry": "A", "area_percent_of_strongest": 4, "kinetic_energy_and_motion": "O 72%, Nb 27%"}, {"frequency_cm-1": 239, "symmetry": "A", "area_percent_of_strongest": 6, "kinetic_energy_and_motion": "O 81%, Nb 17%"}, {"frequency_cm-1": 242, "symmetry": "A", "area_percent_of_strongest": 3, "kinetic_energy_and_motion": "O 77%, Nb 22%"}, {"frequency_cm-1": 245, "symmetry": "A", "area_percent_of_strongest": 3, "kinetic_energy_and_motion": "O 86%"}, {"frequency_cm-1": 246, "symmetry": "A", "area_percent_of_strongest": 2, "kinetic_energy_and_motion": "O 76%, Nb 24%"}, {"frequency_cm-1": 247, "symmetry": "A", "area_percent_of_strongest": 1, "kinetic_energy_and_motion": "O 86%"}, {"frequency_cm-1": 253, "symmetry": "A", "area_percent_of_strongest": 1, "kinetic_energy_and_motion": "O 74%, Nb 24%"}, {"frequency_cm-1": 254, "symmetry": "A", "area_percent_of_strongest": 1, "kinetic_energy_and_motion": "O 92%"}, {"frequency_cm-1": 257, "symmetry": "A", "area_percent_of_strongest": 13, "kinetic_energy_and_motion": "O 80%, Nb 19%"}, {"frequency_cm-1": 257, "symmetry": "A", "area_percent_of_strongest": 19, "kinetic_energy_and_motion": "O 78%, Nb 21%"}, {"frequency_cm-1": 259, "symmetry": "A", "area_percent_of_strongest": 7, "kinetic_energy_and_motion": "O 88%"}, {"frequency_cm-1": 261, "symmetry": "A", "area_percent_of_strongest": 3, "kinetic_energy_and_motion": "O 90%"}, {"frequency_cm-1": 262, "symmetry": "A", "area_percent_of_strongest": 3, "kinetic_energy_and_motion": "O 84%"}, {"frequency_cm-1": 263, "symmetry": "A", "area_percent_of_strongest": 3, "kinetic_energy_and_motion": "O 91%"}, {"frequency_cm-1": 267, "symmetry": "A", "area_percent_of_strongest": 2, "kinetic_energy_and_motion": "O 82%, Nb 15%"}, {"frequency_cm-1": 269, "symmetry": "A", "area_percent_of_strongest": 6, "kinetic_energy_and_motion": "O 75%, Nb 25%"}, {"frequency_cm-1": 271, "symmetry": "A", "area_percent_of_strongest": 1, "kinetic_energy_and_motion": "O 88%"}, {"frequency_cm-1": 272, "symmetry": "A", "area_percent_of_strongest": 1, "kinetic_energy_and_motion": "O 87%"}, {"frequency_cm-1": 273, "symmetry": "A", "area_percent_of_strongest": 3, "kinetic_energy_and_motion": "O 85%"}, {"frequency_cm-1": 274, "symmetry": "A", "area_percent_of_strongest": 1, "kinetic_energy_and_motion": "O 83%, Nb 16%"}, {"frequency_cm-1": 275, "symmetry": "A", "area_percent_of_strongest": "<1", "kinetic_energy_and_motion": "O 89%"}, {"frequency_cm-1": 275, "symmetry": "A", "area_percent_of_strongest": "<1", "kinetic_energy_and_motion": "O 85%"}, {"frequency_cm-1": 281, "symmetry": "A", "area_percent_of_strongest": "<1", "kinetic_energy_and_motion": "O 96%"}, {"frequency_cm-1": 284, "symmetry": "A", "area_percent_of_strongest": "<1", "kinetic_energy_and_motion": "O 71%, Nb 28%"}, {"frequency_cm-1": 286, "symmetry": "A", "area_percent_of_strongest": "<1", "kinetic_energy_and_motion": "O 69%, Nb 29%"}, {"frequency_cm-1": 287, "symmetry": "A", "area_percent_of_strongest": 13, "kinetic_energy_and_motion": "O 55%, Nb 44%"}, {"frequency_cm-1": 291, "symmetry": "A", "area_percent_of_strongest": 8, "kinetic_energy_and_motion": "O 67%, Nb 31%"}, {"frequency_cm-1": 293, "symmetry": "A", "area_percent_of_strongest": "<1", "kinetic_energy_and_motion": "O 66%, Nb 33%"}, {"frequency_cm-1": 299, "symmetry": "A", "area_percent_of_strongest": "<1", "kinetic_energy_and_motion": "O 77%, Nb 22%"}, {"frequency_cm-1": 299, "symmetry": "A", "area_percent_of_strongest": 1, "kinetic_energy_and_motion": "O 55%, Nb 44%"}, {"frequency_cm-1": 305, "symmetry": "A", "area_percent_of_strongest": "<1", "kinetic_energy_and_motion": "O 87%"}, {"frequency_cm-1": 311, "symmetry": "A", "area_percent_of_strongest": 4, "kinetic_energy_and_motion": "O 65%, Nb 35%"}, {"frequency_cm-1": 316, "symmetry": "A", "area_percent_of_strongest": "<1", "kinetic_energy_and_motion": "Nb 62%, O 38%"}, {"frequency_cm-1": 321, "symmetry": "A", "area_percent_of_strongest": "<1", "kinetic_energy_and_motion": "O 95%"}, {"frequency_cm-1": 323, "symmetry": "A", "area_percent_of_strongest": 5, "kinetic_energy_and_motion": "O 61%, Nb 38%"}, {"frequency_cm-1": 329, "symmetry": "A", "area_percent_of_strongest": 6, "kinetic_energy_and_motion": "O 75%, Nb 25%"}, {"frequency_cm-1": 330, "symmetry": "A", "area_percent_of_strongest": "<1", "kinetic_energy_and_motion": "O 92%"}, {"frequency_cm-1": 338, "symmetry": "A", "area_percent_of_strongest": 3, "kinetic_energy_and_motion": "O 93%"}, {"frequency_cm-1": 349, "symmetry": "A", "area_percent_of_strongest": "<1", "kinetic_energy_and_motion": "O 76%, Nb 24%"}, {"frequency_cm-1": 368, "symmetry": "A", "area_percent_of_strongest": 1, "kinetic_energy_and_motion": "O 95%"}, {"frequency_cm-1": 368, "symmetry": "A", "area_percent_of_strongest": 6, "kinetic_energy_and_motion": "O 74%, Nb 26%"}, {"frequency_cm-1": 373, "symmetry": "A", "area_percent_of_strongest": "<1", "kinetic_energy_and_motion": "O 94%"}, {"frequency_cm-1": 377, "symmetry": "A", "area_percent_of_strongest": 5, "kinetic_energy_and_motion": "O 74%, Nb 25%"}, {"frequency_cm-1": 384, "symmetry": "A", "area_percent_of_strongest": "<1", "kinetic_energy_and_motion": "O 97%"}, {"frequency_cm-1": 391, "symmetry": "A", "area_percent_of_strongest": "<1", "kinetic_energy_and_motion": "O 91%"}, {"frequency_cm-1": 398, "symmetry": "A", "area_percent_of_strongest": 2, "kinetic_energy_and_motion": "O 94%"}, {"frequency_cm-1": 418, "symmetry": "A", "area_percent_of_strongest": 3, "kinetic_energy_and_motion": "O 85%, Nb 15%"}, {"frequency_cm-1": 425, "symmetry": "A", "area_percent_of_strongest": 4, "kinetic_energy_and_motion": "O 56%, Nb 44%"}, {"frequency_cm-1": 440, "symmetry": "A", "area_percent_of_strongest": "<1", "kinetic_energy_and_motion": "O 69%, Nb 31%"}, {"frequency_cm-1": 444, "symmetry": "A", "area_percent_of_strongest": "<1", "kinetic_energy_and_motion": "O 95%; stretches Nb–O"}, {"frequency_cm-1": 448, "symmetry": "A", "area_percent_of_strongest": "<1", "kinetic_energy_and_motion": "O 85%, Nb 15%"}, {"frequency_cm-1": 448, "symmetry": "A", "area_percent_of_strongest": "<1", "kinetic_energy_and_motion": "O 87%; stretches Nb–O"}, {"frequency_cm-1": 453, "symmetry": "A", "area_percent_of_strongest": "<1", "kinetic_energy_and_motion": "O 92%; stretches Nb–O"}, {"frequency_cm-1": 458, "symmetry": "A", "area_percent_of_strongest": 2, "kinetic_energy_and_motion": "O 89%; stretches Nb–O"}, {"frequency_cm-1": 461, "symmetry": "A", "area_percent_of_strongest": 2, "kinetic_energy_and_motion": "O 76%, Nb 23%"}, {"frequency_cm-1": 461, "symmetry": "A", "area_percent_of_strongest": "<1", "kinetic_energy_and_motion": "O 73%, Nb 26%"}, {"frequency_cm-1": 465, "symmetry": "A", "area_percent_of_strongest": "<1", "kinetic_energy_and_motion": "O 82%, Nb 18%"}, {"frequency_cm-1": 467, "symmetry": "A", "area_percent_of_strongest": 5, "kinetic_energy_and_motion": "O 85%, Nb 15%; stretches Nb–O"}, {"frequency_cm-1": 468, "symmetry": "A", "area_percent_of_strongest": 2, "kinetic_energy_and_motion": "O 94%; stretches Nb–O"}, {"frequency_cm-1": 470, "symmetry": "A", "area_percent_of_strongest": 3, "kinetic_energy_and_motion": "O 95%; stretches Nb–O"}, {"frequency_cm-1": 474, "symmetry": "A", "area_percent_of_strongest": 3, "kinetic_energy_and_motion": "O 84%, Nb 16%"}, {"frequency_cm-1": 475, "symmetry": "A", "area_percent_of_strongest": "<1", "kinetic_energy_and_motion": "O 55%, Nb 44%"}, {"frequency_cm-1": 559, "symmetry": "A", "area_percent_of_strongest": "<1", "kinetic_energy_and_motion": "O 96%; stretches Nb–O"}, {"frequency_cm-1": 575, "symmetry": "A", "area_percent_of_strongest": 100, "kinetic_energy_and_motion": "O 96%; stretches Nb–O"}, {"frequency_cm-1": 589, "symmetry": "A", "area_percent_of_strongest": "<1", "kinetic_energy_and_motion": "O 99%; stretches Nb–O"}, {"frequency_cm-1": 591, "symmetry": "A", "area_percent_of_strongest": "<1", "kinetic_energy_and_motion": "O 99%; stretches Nb–O"}, {"frequency_cm-1": 595, "symmetry": "A", "area_percent_of_strongest": 2, "kinetic_energy_and_motion": "O 94%; stretches Nb–O"}, {"frequency_cm-1": 599, "symmetry": "A", "area_percent_of_strongest": 24, "kinetic_energy_and_motion": "O 98%; stretches Nb–O"}, {"frequency_cm-1": 599, "symmetry": "A", "area_percent_of_strongest": 1, "kinetic_energy_and_motion": "O 83%, Nb 17%; stretches Nb–O"}, {"frequency_cm-1": 603, "symmetry": "A", "area_percent_of_strongest": "<1", "kinetic_energy_and_motion": "O 99%; stretches Nb–O"}, {"frequency_cm-1": 607, "symmetry": "A", "area_percent_of_strongest": 35, "kinetic_energy_and_motion": "O 99%; stretches Nb–O"}, {"frequency_cm-1": 649, "symmetry": "A", "area_percent_of_strongest": "<1", "kinetic_energy_and_motion": "O 85%; stretches Nb–O"}, {"frequency_cm-1": 658, "symmetry": "A", "area_percent_of_strongest": 1, "kinetic_energy_and_motion": "O 83%, Nb 17%; stretches Nb–O"}, {"frequency_cm-1": 675, "symmetry": "A", "area_percent_of_strongest": "<1", "kinetic_energy_and_motion": "O 89%; stretches Nb–O"}, {"frequency_cm-1": 699, "symmetry": "A", "area_percent_of_strongest": 1, "kinetic_energy_and_motion": "O 85%; stretches Nb–O"}, {"frequency_cm-1": 716, "symmetry": "A", "area_percent_of_strongest": "<1", "kinetic_energy_and_motion": "O 90%; stretches Nb–O"}, {"frequency_cm-1": 737, "symmetry": "A", "area_percent_of_strongest": "<1", "kinetic_energy_and_motion": "O 91%; stretches Nb–O"}, {"frequency_cm-1": 741, "symmetry": "A", "area_percent_of_strongest": 10, "kinetic_energy_and_motion": "O 89%; stretches Nb–O"}, {"frequency_cm-1": 821, "symmetry": "A", "area_percent_of_strongest": "<1", "kinetic_energy_and_motion": "O 88%; stretches Nb–O"}, {"frequency_cm-1": 841, "symmetry": "A", "area_percent_of_strongest": "<1", "kinetic_energy_and_motion": "O 85%; stretches Mo–O and Nb–O"}, {"frequency_cm-1": 858, "symmetry": "A", "area_percent_of_strongest": 6, "kinetic_energy_and_motion": "O 91%; stretches Nb–O"}, {"frequency_cm-1": 900, "symmetry": "A", "area_percent_of_strongest": 22, "kinetic_energy_and_motion": "O 95%; stretches Nb–O"}, {"frequency_cm-1": 915, "symmetry": "A", "area_percent_of_strongest": "<1", "kinetic_energy_and_motion": "O 94%; stretches Nb–O"}, {"frequency_cm-1": 948, "symmetry": "A", "area_percent_of_strongest": 6, "kinetic_energy_and_motion": "O 100%; stretches Mo–O"}, {"frequency_cm-1": 982, "symmetry": "A", "area_percent_of_strongest": 8, "kinetic_energy_and_motion": "O 91%; stretches Nb–O"}, {"frequency_cm-1": 988, "symmetry": "A", "area_percent_of_strongest": "<1", "kinetic_energy_and_motion": "O 90%; stretches Nb–O"}, {"frequency_cm-1": 991, "symmetry": "A", "area_percent_of_strongest": 13, "kinetic_energy_and_motion": "O 92%; stretches Nb–O"}, {"frequency_cm-1": 991, "symmetry": "A", "area_percent_of_strongest": "<1", "kinetic_energy_and_motion": "O 91%; stretches Nb–O"}, {"frequency_cm-1": 998, "symmetry": "A", "area_percent_of_strongest": 7, "kinetic_energy_and_motion": "O 93%; stretches Nb–O"}, {"frequency_cm-1": 1008, "symmetry": "A", "area_percent_of_strongest": "<1", "kinetic_energy_and_motion": "O 93%; stretches Nb–O"}], "optical_modes_by_where_symmetry_allows_them": {"Raman and infrared": "135A"}, "mean_electronic_permittivity": 5.12}, "ground_state": {"method": "r²SCAN", "program": "dft", "energy_above_hull_meV_per_atom": 0, "magnetic_order": "none"}, "notes_on_the_results": {"notes": ["In the vibration at 575 cm⁻¹, with the largest move of an atom taken as 0.1 Å, the first-order changes of length include −0.11 to +0.11 Å for Nb–O (1.78 to 2.11 Å long, and changing most at 1.82).", "For the three strongest lines, the sites with at least 15% of the kinetic energy are: O13 (46%) and O18 (44%) in the A line at 575 cm⁻¹; O28 (18%), O3 (18%), O14 (18%) and O17 (17%) in the A line at 607 cm⁻¹; Nb4 (38%) and Nb9 (37%) in the A line at 111 cm⁻¹. An element's sites are numbered in the structure's order.", "With a least direct gap of only 2.64 eV in r²SCAN, the Raman strengths are rough, and in our test a gap of 1.2 eV gave ZnO the wrong strongest line. They grow fast as a gap narrows, so any error in the gap shows in them, and a laser of 2.33 eV that is near the real gap, or above it, gives other strengths, by resonance."]}, "run_times": {"this_property": ["r²SCAN DFPT Γ-point phonons, permittivity and Born charges with their ground state (46 atoms, 28 k-points, further k-points of its own for the field's response): 17 min on 16 vCPUs (Intel Xeon).", "r²SCAN DFPT Raman tensors and χ⁽²⁾ with their ground state (46 atoms, 24 k-points, further k-points of its own for the field's response): 27 min on 16 vCPUs (Intel Xeon).", "Together these used 12 vCPU-hours."]}}